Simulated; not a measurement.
{"formula": "Ca2Pd4Sn3As", "space_group": "P-4m2", "property": "plasma frequency and Fermi velocity", "method": {"name": "r²SCAN", "program": "The DFT code and BoltzTraP2 26.3.1", "known_error": "In our tests on 28 metals, its plasma frequencies missed the measured ones by 13% in the median and were mostly too high, most of all in the magnets Fe and FeSn, at 1.7 and 2.6 times the measured."}, "notes": ["BoltzTraP2 interpolated the bands from 616 irreducible k-points. The sums over the Fermi surface are at 300 K, without spin–orbit coupling. The plasma frequency is Drude's, unscreened. All electrons are taken to have one mean free path λ, which isn't calculated. Correlations that make electrons heavier are left out."], "structure": {"cell": {"a": 4.515, "c": 10.669}, "sites": [["Ca", "2g", 0, 0.5, 0.253], ["Pd", "1a", 0, 0, 0], ["Pd", "1b", 0.5, 0.5, 0], ["Pd", "2g", 0, 0.5, 0.6274], ["Sn", "1c", 0.5, 0.5, 0.5], ["Sn", "2g", 0, 0.5, 0.8717], ["As", "1d", 0, 0, 0.5]], "relaxed_in": "r²SCAN", "starting_structure": "a guess, made by putting other elements into a known structure and scaling its cell"}, "values": {"plasma_frequency_eV": 4.68, "rms_fermi_velocity_1e5_m_per_s": 6.31, "resistivity_times_mean_free_path_1e-16_ohm_m2": 14.9, "lowest_plasma_frequency_eV": 2.85, "highest_plasma_frequency_eV": 5.37, "resistivity_times_mean_free_path_along_best_axis_1e-16_ohm_m2": 11.2, "resistivity_times_mean_free_path_along_worst_axis_1e-16_ohm_m2": 43.4}, "ground_state": {"method": "r²SCAN", "program": "dft", "energy_above_hull_meV_per_atom": 108, "magnetic_order": "none"}, "notes_on_the_results": {"notes": ["The plasma frequency is 5.37 eV in the ab plane and 2.85 along c, with a root mean square of 4.68. On their own k-mesh, these sums have 0.46 states per eV and atom at the Fermi level.", "The resistivity times λ is 11.2 × 10⁻¹⁶ Ω m² in the ab plane and 43.4 along c, with a harmonic mean of 14.9."]}, "run_times": {"this_property": ["r²SCAN single point with band energies (10 atoms, 196 k-points, bands at 42 k-points): 31 s on 4 vCPUs (AMD EPYC).", "r²SCAN single point with band energies, 6 runs (10 atoms, 196 k-points): from 17 s (bands at 105 k-points) to 34 s (bands at 320 k-points) on 16 vCPUs (AMD EPYC), summing to 3.0 min.", "BoltzTraP2, band interpolation and Boltzmann transport, 4 runs (10 atoms, 7 bands): from 4 s (42 irreducible k-points) to 8 s (616 irreducible k-points) on 4 vCPUs (AMD EPYC), summing to 25 s.", "Together these used 52 vCPU-minutes."]}}